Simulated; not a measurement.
{"formula": "CdB5O7F3", "space_group": "Cmc2_1", "property": "effective masses", "method": {"name": "r²SCAN without spin–orbit coupling or phonons, as the bare bands' conductivity masses, averaged over each edge's carriers at 300 K", "program": "The DFT code and BoltzTraP2 26.3.1", "known_error": "We have no test on bands as narrow as its holes', whose masses depend strongly on the functional, and whose real carriers often hop as small polarons, while in our tests the electrons' masses of 12 semiconductors were 8% off HSE06's."}, "notes": ["A carrier's mass is the harmonic mean over directions.", "The distance to the next band is the least at one k-point, among the states within 0.1 eV of the edge.", "The remaining notes are on the crystal's structure and ground state.", "The gap in r²SCAN is typically 20 to 30% too narrow, by our tests."], "structure": {"cell": {"a": 9.914, "b": 8.341, "c": 7.779}, "sites": [["Cd", "4a", 0, 0.2339, 0], ["B", "4a", 0, 0.1746, 0.3861], ["B", "8b", 0.1326, 0.369, 0.5853], ["B", "8b", 0.2354, 0.2342, 0.3323], ["O", "4a", 0, 0.3194, 0.504], ["O", "8b", 0.1157, 0.1726, 0.2766], ["O", "8b", 0.1437, 0.2962, 0.7543], ["O", "8b", 0.2431, 0.3258, 0.476], ["F", "4a", 0, 0.0378, 0.4976], ["F", "8b", 0.1299, 0.4614, 0.1021]], "relaxed_in": "r²SCAN", "starting_structure": "a guess, made by putting other elements into another crystal's structure, and relaxing or resizing it with learned potentials"}, "values": {"electron_mass_mₑ": 1.1, "electron_masses_by_direction_mₑ": {"along b": 0.95, "along c": 1.2, "along a": 1.2}, "electron_density_of_states_mass_mₑ": 1.0, "effective_density_of_conduction_states_at_300_K_per_cm3": 2.7e+19, "conduction_bottom_at": "Γ", "distance_to_the_next_conduction_band_eV": 0.62, "hole_mass_mₑ": 4.9, "hole_masses_by_direction_mₑ": {"along c": 2.9, "along a": 6.5, "along b": 8.2}, "hole_density_of_states_mass_mₑ": 4.9, "effective_density_of_valence_states_at_300_K_per_cm3": 2.7e+20, "valence_top_at": "Γ", "distance_to_the_next_valence_band_eV": 0.04}, "ground_state": {"method": "r²SCAN", "program": "dft", "energy_above_hull_meV_per_atom": 0, "magnetic_order": "none"}, "run_times": {"this_property": ["r²SCAN single point with band energies, 5 runs (32 atoms, 32 k-points): from 10 s (bands at 73 k-points) to 2.6 min (bands at 320 k-points) on 16 vCPUs, summing to 4.3 min.", "BoltzTraP2, band interpolation and Boltzmann transport (32 atoms, 8 bands, 286 irreducible k-points): 5 s on 4 vCPUs (Intel Xeon).", "Together these used 70 vCPU-minutes."]}}